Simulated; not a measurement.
{"material": "P4/nmm PrOBr(001) on Fm-3m NiO(100)", "family": "junctions of semiconductors and insulators", "design": {"substrate": "NiO", "film": "PrOBr", "fit": 1}, "method": "One abrupt interface between two stoichiometric slabs in vacuum, at 0 K, with the film strained to the substrate. Indices are on the axes of each space group's standard setting. Each crystal was relaxed beforehand in r²SCAN+rVV10 in VASP. The learned potential PET-MAD ranked its faces and endings, and with D3 chose the arrangement, and but for magnetic metals and some other magnets set the film's thinning and inner displacements and each slab's far face, which DFT holds as they are. r²SCAN+rVV10 in our DFT code (PAW, 480 eV, dipole correction) relaxed up to 6 Å on each side of the interface, and the same atoms of each slab alone, for up to three pairs of endings. The values are those of the pair with the highest work of separation less the cost of its two cuts, which is the potential's less what the bare slabs gain in DFT. Band edges are those of the unstrained bulk crystals in HSE06, plus any spin–orbit shift from r²SCAN in VASP, lined up by the atoms' potentials in each slab's middle, and followed to the interface along any field there.", "check_against_measurements": {"summary": "The valence offsets were compared with published measurements on 103 pairs, whatever face was measured, and the conduction offsets on 40, many of them derived from measured gaps. They were 0.91 and 0.93 eV off (root mean square). Half of the valence offsets were within 0.38 eV, but 19 missed by over 1 eV, and the worst by 3.9 eV. Sorted afterwards, those with a face that is said to be made neutral by a partly filled plane, or with a warning of a field, did no better than predicting no change, and those with a gap of over 6 eV were about 1.2 eV off. The work and the dipole are unchecked. About a fifth of the library was added after this comparison: most of its magnets, ordered alloys and semimetals, every crystal of over 24 atoms, and those with Pr, Nd or a noble gas.", "properties": {"valence offset": {"bar": "missed, with a mean error in a change of 0.92 eV, against a bar of 0.35 and 1.76 for predicting no change", "least_change_taken_as_resolved": "0.95 eV"}, "conduction offset": {"bar": "missed, with a mean error in a change of 0.70 eV, against a bar of 0.35 and 1.42 for predicting no change", "least_change_taken_as_resolved": "0.95 eV"}}}, "known_limit": "Our DFT code often warns that a k-mesh, which is shifted off Γ, lacks the crystal's symmetry. For 107 bulk crystals with that warning, the HSE06 gaps were within 0.1 eV of VASP's. Its effect on the slabs is untested.", "warnings": ["HSE06 can miss a magnet's gap by over 1 eV. It makes those of iron(III)'s and chromium(III)'s oxides too wide, and those of manganese(II)'s compounds too narrow.", "The 4f electrons of Pr are held in the core, as for a trivalent atom, by pslibrary's PAW files with an added f projector that was set by agreement with VASP.", "In real PrOBr, 4f levels can lie inside this gap, which may then be narrower by over 1 eV, with a higher valence edge, and neither code has them.", "Nothing tests how far the two crystals would react in time, or whether this interface could be grown. Other faces, endings or oxygen contents can give very different values."], "substrate": {"formula": "NiO", "space_group": "Fm-3m", "lattice_lengths_A": [4.149, 4.149, 4.149], "face": "(100)", "cells_in_the_ending": 1, "outer_planes_before_relaxing": "Ni₂O₂, Ni₂O₂ at 2.1 Å", "on_the_relaxed_bare_face": "each element's outermost atom lies at a depth of 0.0 Å for O and 0.0 Å for Ni", "space_group_note": "The group is that without the spins. The cell was relaxed in a magnetic order of lower symmetry.", "hse06_gap_eV": 4.63, "r2scan_rvv10_gap_without_spin_orbit_coupling_eV": 2.4, "spin_orbit_coupling_included": false, "bare_ionisation_energy_eV": 6.06, "bare_electron_affinity_eV": 1.43}, "film": {"formula": "PrOBr", "space_group": "P4/nmm", "lattice_lengths_A": [4.102, 4.102, 7.367], "face": "(001)", "cells_in_the_ending": 1, "outer_planes_before_relaxing": "Br, Pr at 1.5 Å, O₂ at 2.7 Å", "on_the_relaxed_bare_face": "each element's outermost atom lies at a depth of 0.0 Å for Br, 1.6 Å for Pr and 2.8 Å for O", "note": "The lattice lengths are the unstrained crystal's, and the bare levels the strained film's.", "hse06_gap_eV": 5.38, "r2scan_rvv10_gap_without_spin_orbit_coupling_eV": 4.8, "spin_orbit_coupling_included": true, "bare_ionisation_energy_eV": 7.74, "bare_electron_affinity_eV": 2.36}, "fit": "2 cells of PrOBr(001) on 2 of NiO(100), with [1-10] along [01-1], in 34.4 Å² and 108 atoms; the film is strained by +1.2% and +1.1% in the plane and −1.6% along its normal", "values": {"valence_offset_eV": -2.19, "conduction_offset_eV": -1.44, "work_of_separation_J_per_m2": 0.43, "shortest_distance_across_A": 2.99, "interface_dipole_eV": -0.51, "alignment": "staggered (type II), with the lower conduction edge in PrOBr and the higher valence edge in NiO"}, "standard_errors": {}, "definitions": {"valence_offset_eV": "The film's valence edge less the substrate's.", "conduction_offset_eV": "The film's conduction edge less the substrate's.", "work_of_separation_J_per_m2": "The energy to part the interface into two relaxed slabs, with the film still strained.", "shortest_distance_across_A": "The shortest distance between an atom of the substrate and one of the film.", "interface_dipole_eV": "How far joining raises the film's levels against the substrate's, from where a common vacuum level puts them."}, "search": ["the learned potential PET-MAD, with D3's dispersion, relaxed 32 placings, and has a work of separation of 0.61 J/m² for this one", "NiO ends, before relaxing and in one cell of its face, in Ni₂O₂, Ni₂O₂ at 2.1 Å", "PrOBr ends, before relaxing and in one cell of its face, in Br, Pr at 1.5 Å, O₂ at 2.7 Å", "the potential has no spin, and was given Mg in place of Ni and La in place of Pr"], "other_endings": [], "bonding": "shortest distance across 2.99 Å (Br–Ni, the film's atom first); contacts within 1.17 times their covalent radii and 0.7 Å of both atoms' shortest: none", "magnetism": ["bulk NiO is antiferromagnetic, with 1.6 µB on Ni, which came lowest from 3 collinear starts in VASP's r²SCAN before it was relaxed, by 170 meV for each magnetic atom; longer and non-collinear orders weren't tried, and the real crystal's may differ", "in our DFT code's spheres, which differ from VASP's, its magnetic atoms nearest the interface have 1.5 to 1.6 µB on Ni, against 1.6 µB on Ni at the bare face; inside the slab they have 1.6 µB on Ni", "NiO's cells are counted as magnetic ones, and its slab's moments needn't cancel", "with spins started as in the bulk, the joined cell has 0.0 µB, and its parts 0.0"], "moments_of_the_structures_atoms_bohr_magnetons": [1.56, 0.06, -1.56, -0.06, 1.58, -0.03, -1.58, 0.03, 1.56, -0.0, -1.56, 0.0, 1.57, -0.0, -1.57, 0.0, 1.57, -0.0, -1.57, 0.0, 1.57, 0.0, -1.57, -0.0, 1.57, -0.0, -1.56, 0.0, 1.57, 0.04, -1.57, -0.03, 1.54, -0.06, -1.57, 0.06, 1.56, 0.06, -1.56, -0.06, 1.58, -0.03, -1.58, 0.03, 1.56, -0.0, -1.56, 0.0, 1.57, -0.0, -1.57, 0.0, 1.57, -0.0, -1.57, 0.0, 1.57, 0.0, -1.57, -0.0, 1.56, -0.0, -1.57, 0.0, 1.57, 0.03, -1.57, -0.04, 1.57, -0.06, -1.54, 0.06, -0.0, 0.0, 0.0, 0.0, -0.0, 0.0, 0.0, -0.0, -0.0, -0.0, 0.0, 0.0, 0.0, -0.0, -0.0, -0.0, -0.0, 0.01, 0.0, -0.0, 0.0, 0.0, -0.0, -0.0, 0.0, 0.0, 0.0, 0.0, -0.0, -0.0, -0.0, 0.0, 0.0, 0.0, 0.0, -0.01], "structure": {"cell_A": [[0.0, 5.862, 0.0], [-5.873, 0.0, 0.0], [0.0, 0.0, 53.76]], "symbols": "Ni O Ni O Ni O Ni O Ni O Ni O Ni O Ni O Ni O Ni O Ni O Ni O Ni O Ni O Ni O Ni O Ni O Ni O Ni O Ni O Ni O Ni O Ni O Ni O Ni O Ni O Ni O Ni O Ni O Ni O Ni O Ni O Ni O Ni O Ni O Ni O Br Pr O O Pr Br Br Pr O O Pr Br Br Pr O O Pr Br Br Pr O O Pr Br Br Pr O O Pr Br Br Pr O O Pr Br", "substrate_atoms": 72, "positions_from_the_learned_potential_A": [[-2.94, 5.84, 6.92], [-1.47, 1.44, 6.91], [-2.94, 2.91, 6.93], [-1.47, 4.37, 6.91], [-1.47, 1.44, 9.02], [-2.94, 2.91, 9.04], [-1.47, 4.37, 9.02], [-2.94, 5.84, 9.04], [-2.94, 2.91, 11.13], [-1.47, 4.37, 11.14], [-2.94, 5.84, 11.13], [-1.47, 1.44, 11.14], [-1.47, 4.37, 13.24], [-2.94, 5.84, 13.24], [-1.47, 1.44, 13.24], [-2.94, 2.91, 13.24], [-2.94, 5.84, 15.31], [-1.47, 1.45, 15.31], [-2.94, 2.91, 15.31], [-1.47, 4.38, 15.31], [-1.47, 1.45, 17.38], [-2.94, 2.92, 17.38], [-1.47, 4.38, 17.38], [-2.94, 5.85, 17.38], [-2.93, 2.92, 19.51], [-1.47, 4.38, 19.47], [-2.93, 5.85, 19.5], [-1.47, 1.45, 19.47], [-1.47, 4.38, 21.61], [-2.93, 5.85, 21.56], [-1.47, 1.45, 21.61], [-2.93, 2.92, 21.57], [-2.93, 5.85, 23.67], [-1.46, 1.45, 23.68], [-2.93, 2.92, 23.77], [-1.46, 4.38, 23.68], [-0.0, 5.84, 6.92], [-4.41, 1.44, 6.91], [-0.0, 2.91, 6.93], [-4.41, 4.37, 6.91], [-4.41, 1.44, 9.02], [-0.0, 2.91, 9.04], [-4.41, 4.37, 9.02], [-0.0, 5.84, 9.04], [-0.0, 2.91, 11.13], [-4.41, 4.37, 11.14], [-0.0, 5.84, 11.13], [-4.41, 1.44, 11.14], [-4.4, 4.37, 13.24], [-5.87, 5.84, 13.24], [-4.4, 1.44, 13.24], [-5.87, 2.91, 13.24], [-5.87, 5.84, 15.31], [-4.4, 1.45, 15.31], [-5.87, 2.91, 15.31], [-4.4, 4.38, 15.31], [-4.4, 1.45, 17.38], [-5.87, 2.92, 17.38], [-4.4, 4.38, 17.38], [-5.87, 5.85, 17.38], [-5.87, 2.92, 19.5], [-4.4, 4.38, 19.47], [-5.87, 5.85, 19.5], [-4.4, 1.45, 19.47], [-4.4, 4.38, 21.61], [-5.87, 5.85, 21.57], [-4.4, 1.45, 21.61], [-5.87, 2.92, 21.56], [-5.87, 5.85, 23.77], [-4.4, 1.45, 23.68], [-5.87, 2.92, 23.67], [-4.4, 4.38, 23.68], [-5.85, 2.91, 46.85], [-5.85, 5.84, 45.26], [-1.44, 4.38, 44.07], [-4.38, 4.38, 44.07], [-5.85, 2.92, 42.87], [-5.85, 5.84, 41.38], [-5.85, 2.91, 39.4], [-5.85, 5.85, 37.93], [-1.44, 4.38, 36.77], [-4.38, 4.38, 36.76], [-5.85, 2.91, 35.6], [-5.85, 5.84, 34.13], [-5.85, 2.91, 32.15], [-5.85, 5.85, 30.72], [-1.44, 4.38, 29.49], [-4.38, 4.38, 29.48], [-5.85, 2.92, 28.34], [-5.85, 5.84, 26.68], [-2.91, 5.84, 46.85], [-2.91, 2.91, 45.26], [-4.37, 1.45, 44.07], [-1.44, 1.45, 44.07], [-2.91, 5.85, 42.87], [-2.91, 2.91, 41.38], [-2.91, 5.84, 39.4], [-2.91, 2.91, 37.93], [-4.38, 1.45, 36.77], [-1.44, 1.45, 36.76], [-2.91, 5.84, 35.6], [-2.91, 2.91, 34.13], [-2.91, 5.84, 32.15], [-2.91, 2.91, 30.72], [-4.38, 1.45, 29.49], [-1.44, 1.45, 29.48], [-2.91, 5.85, 28.34], [-2.92, 2.91, 26.68]], "relaxed_positions_A": [[-2.94, 5.84, 6.92], [-1.47, 1.44, 6.91], [-2.94, 2.91, 6.93], [-1.47, 4.37, 6.91], [-1.47, 1.44, 9.02], [-2.94, 2.91, 9.04], [-1.47, 4.37, 9.02], [-2.94, 5.84, 9.04], [-2.94, 2.91, 11.13], [-1.47, 4.37, 11.14], [-2.94, 5.84, 11.13], [-1.47, 1.44, 11.14], [-1.47, 4.37, 13.24], [-2.94, 5.84, 13.24], [-1.47, 1.44, 13.24], [-2.94, 2.91, 13.24], [-2.94, 5.84, 15.31], [-1.47, 1.45, 15.31], [-2.94, 2.91, 15.31], [-1.47, 4.38, 15.31], [-1.47, 1.45, 17.38], [-2.94, 2.92, 17.38], [-1.47, 4.38, 17.38], [-2.94, 5.85, 17.38], [-2.93, 2.92, 19.48], [-1.47, 4.38, 19.47], [-2.94, 5.85, 19.47], [-1.47, 1.45, 19.47], [-1.47, 4.38, 21.57], [-2.93, 5.85, 21.56], [-1.47, 1.45, 21.57], [-2.93, 2.92, 21.57], [-2.93, 5.86, 23.6], [-1.47, 1.46, 23.63], [-2.93, 2.93, 23.66], [-1.46, 4.39, 23.63], [-0.0, 5.84, 6.92], [-4.41, 1.44, 6.91], [-0.0, 2.91, 6.93], [-4.41, 4.37, 6.91], [-4.41, 1.44, 9.02], [-0.0, 2.91, 9.04], [-4.41, 4.37, 9.02], [-0.0, 5.84, 9.04], [-0.0, 2.91, 11.13], [-4.41, 4.37, 11.14], [-0.0, 5.84, 11.13], [-4.41, 1.44, 11.14], [-4.4, 4.37, 13.24], [-5.87, 5.84, 13.24], [-4.4, 1.44, 13.24], [-5.87, 2.91, 13.24], [-5.87, 5.84, 15.31], [-4.4, 1.45, 15.31], [-5.87, 2.91, 15.31], [-4.4, 4.38, 15.31], [-4.4, 1.45, 17.38], [-5.87, 2.92, 17.38], [-4.4, 4.38, 17.38], [-5.87, 5.85, 17.38], [-5.87, 2.92, 19.47], [-4.4, 4.38, 19.47], [-5.87, 5.85, 19.48], [-4.4, 1.45, 19.47], [-4.4, 4.38, 21.57], [-5.87, 5.85, 21.57], [-4.4, 1.45, 21.57], [-5.87, 2.92, 21.56], [-5.87, 5.86, 23.66], [-4.4, 1.46, 23.63], [-5.87, 2.93, 23.6], [-4.4, 4.39, 23.63], [-5.85, 2.91, 46.76], [-5.85, 5.85, 45.17], [-1.44, 4.38, 43.98], [-4.38, 4.38, 43.98], [-5.85, 2.92, 42.78], [-5.85, 5.84, 41.29], [-5.85, 2.91, 39.31], [-5.85, 5.85, 37.84], [-1.45, 4.38, 36.68], [-4.38, 4.38, 36.67], [-5.85, 2.91, 35.51], [-5.85, 5.84, 34.04], [-5.85, 2.91, 32.06], [-5.85, 5.84, 30.58], [-1.45, 4.38, 29.41], [-4.38, 4.38, 29.41], [-5.85, 2.91, 28.24], [-5.85, 5.84, 26.64], [-2.91, 5.84, 46.76], [-2.91, 2.91, 45.17], [-4.38, 1.45, 43.98], [-1.44, 1.45, 43.98], [-2.91, 5.85, 42.78], [-2.91, 2.91, 41.29], [-2.91, 5.84, 39.31], [-2.91, 2.92, 37.84], [-4.38, 1.45, 36.68], [-1.45, 1.45, 36.67], [-2.91, 5.85, 35.51], [-2.91, 2.91, 34.04], [-2.91, 5.84, 32.06], [-2.91, 2.91, 30.58], [-4.38, 1.45, 29.41], [-1.45, 1.45, 29.41], [-2.91, 5.84, 28.24], [-2.92, 2.91, 26.64]], "largest_force_eV_per_A": 0.069}, "run_times": ["structure search with the learned potential PET-MAD and D3 (108 atoms): 251 s on 16 vCPUs (AMD EPYC).", "r²SCAN+rVV10 potentials and edges of a bulk crystal in our DFT code, 2 runs (4 to 6 atoms): 7 to 11 s each on 16 vCPUs (AMD EPYC).", "HSE06 band edges of a bulk crystal in our DFT code (4 atoms): 9 s on 16 vCPUs (AMD EPYC).", "HSE06 band edges of a bulk crystal in our DFT code (6 atoms): 23 s on 16 vCPUs (AMD EPYC).", "r²SCAN+rVV10 relaxation of a slab in our DFT code, 3 runs (36 to 108 atoms): 99 to 1,357 s each on 16 vCPUs (AMD EPYC, Intel Xeon).", "r²SCAN+rVV10 single point of a slab in our DFT code, 3 runs (36 to 108 atoms): 16 to 179 s each on 16 vCPUs (AMD EPYC, Intel Xeon)."]}